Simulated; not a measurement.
{"formula": "CaSc5", "space_group": "Cm", "property": "altermagnetism and spin splitting", "method": {"name": "r²SCAN", "program": "dft", "known_error": "Its classing of a given order agreed with a second analysis for all 137 antiferromagnets in our tests, so it is as sure as the calculated order and structure."}, "notes": ["The remaining notes are on the crystal's structure and ground state.", "r²SCAN can give a metal moments that are too large, or that the real one lacks, and can choose the wrong order."], "structure": {"cell": {"a": 12.469, "b": 3.362, "c": 8.004, "beta": 105.39}, "sites": [["Ca", "2a", 0, 0, 0], ["Sc", "2a", 0.0571, 0, 0.601], ["Sc", "2a", 0.3255, 0, 0.6572], ["Sc", "2a", 0.3783, 0, 0.2891], ["Sc", "2a", 0.6689, 0, 0.3449], ["Sc", "2a", 0.7274, 0, 0.9351]], "relaxed_in": "r²SCAN", "starting_structure": "a guess, made by putting other elements into a known structure and scaling its cell"}, "values": {"is_altermagnet": false, "largest_spin_moment_within_a_sphere_μB": 0.45}, "ground_state": {"method": "r²SCAN", "program": "dft", "energy_above_hull_meV_per_atom": 104, "magnetic_order": "antiferromagnetic"}, "notes_on_the_results": {"notes": ["In the calculated order, spins are opposed in all of the Sc2–Sc3 pairs at 3.18 Å and in none of the Sc1–Sc2 pairs at 3.26 Å. An element's sites are numbered as they come in the structure. The real crystal's pattern can be another.", "It isn't an altermagnet, since a translation takes one spin's atoms to the other's, which makes the two spins' bands the same at every k-point. None of the orders that were searched is one."]}}